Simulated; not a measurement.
{"formula": "Sc6Pd5Ge", "space_group": "P2/m", "property": "Bader charges", "method": {"name": "r²SCAN, with Bader's analysis of the density", "program": "our DFT code", "known_error": "In our tests on over 100 crystals, our DFT code's and VASP's mean charges of an element differed by 0.01 e in the median, and by about 0.3 e at most, in perchlorates, where our DFT code's match a calculation with all the electrons."}, "notes": ["Sites are numbered by element in the order of the structure's list, and are given only where an element's atoms differ by 0.05 e or more.", "A Bader charge is not an oxidation state: in a salt it's usually smaller, and in an alloy it also counts how the atoms share the space.", "Our own script averages the atoms' charges, and gives any maximum of the density on a bond between two like atoms of a non-metal or metalloid to those atoms.", "Electrons between the atoms, as in an electride, count as an atom's unless the density has a maximum there."], "structure": {"cell": {"a": 4.672, "b": 6.585, "c": 7.397, "beta": 108.06}, "sites": [["Sc", "2i", 0, 0.2486, 0], ["Sc", "4o", 0.3323, 0.2488, 0.6658], ["Pd", "1d", 0.5, 0, 0], ["Pd", "2m", 0.1652, 0, 0.3304], ["Pd", "2n", 0.1721, 0.5, 0.3414], ["Ge", "1e", 0.5, 0.5, 0]], "relaxed_in": "r²SCAN", "starting_structure": "a guess, made by putting other elements into a known structure and scaling its cell"}, "values": {"mean_charges_e": {"Sc": 1.59, "Pd": -1.59, "Ge": -1.59}, "charges_of_unlike_sites_e": {"Pd1": -1.56, "Pd2": -1.63, "Pd3": -1.55}, "mean_basin_volumes_Å3": {"Sc": 11.0, "Pd": 24.9, "Ge": 25.8}}, "ground_state": {"method": "r²SCAN", "program": "our DFT code", "energy_above_hull_meV_per_atom": 28, "magnetic_order": "none"}, "notes_on_the_results": {"notes": ["The remaining notes are on the crystal's structure and ground state.", "The crystal's structure is within 0.1 Å of space group Cmmm."]}, "run_times": {"this_property": ["Our DFT code, r²SCAN single point with Bader charges (12 atoms, 400 k-points): 12 s on 16 vCPUs (AMD EPYC)."]}}